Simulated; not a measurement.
{"series": "Ordered monolayers: R = undecyl; bare Pt(111); 3.75 molecules per nm²", "what_changes": "the head", "about": "These values are gathered from the members' own records, and the series may have further members that aren't given here. A pair of members is compared in the methods that have both. The methods disagree on it if two put it in opposite orders, each by more than any stated margin, and it's otherwise too close to tell if one is within that margin. Signs are counted likewise. A percentage is null where the mean size is within the margin. Agreement between methods doesn't show that they're right.", "quantities": [{"quantity": "the energy of the equation, per molecule, in eV", "methods_and_checks": ["Plane-wave PAW DFT in VASP 6.6.1, at 0 K with no vibrations. rev-vdW-DF2 relaxed the structures, and r²SCAN+rVV10, optB88-vdW and BEEF-vdW are single points on those. These calculations missed our marks against measured monolayers, as their changes of work function are off by 69 to 87%, mostly too negative, and their energies are unchecked. A second, harder search of 55 random layers found a packing over 0.1 eV lower for 3 of them, by up to 0.3 eV (16%). It moved their changes of work function, which depend strongly on the packing, by about 0.14 eV (12%) on average, and by up to 1.6 eV."], "members": [{"member": "R–COOH → RCOO* + ½ H₂", "rev-vdW-DF2": -1.09, "r²SCAN+rVV10": -1.22, "optB88-vdW": -1.51, "BEEF-vdW": -0.69}, {"member": "R–PO(OH)₂ → RPO₃H* + ½ H₂", "rev-vdW-DF2": -1.69, "r²SCAN+rVV10": -1.91, "optB88-vdW": -2.17, "BEEF-vdW": -1.0}, {"member": "R–SH → RS* + ½ H₂", "rev-vdW-DF2": -2.48, "r²SCAN+rVV10": -2.66, "optB88-vdW": -2.74, "BEEF-vdW": -1.84}], "agreement": {"margin": 0.1, "all methods": {"on_each_member's_sign": {"agree": 3, "disagree": 0}, "on_each_pair's_order": {"agree": 3, "disagree": 0}}, "r²SCAN+rVV10 against rev-vdW-DF2": {"on_each_member's_sign": {"agree": 3, "disagree": 0}, "on_each_pair's_order": {"agree": 3, "disagree": 0}, "mean_difference": -0.177, "mean_absolute_difference_as_percent_of_the_mean_size": 10.1, "mean_absolute_difference_in_changes_between_members_as_percent_of_their_mean_size": 6.5}, "optB88-vdW against rev-vdW-DF2": {"on_each_member's_sign": {"agree": 3, "disagree": 0}, "on_each_pair's_order": {"agree": 3, "disagree": 0}, "mean_difference": -0.387, "mean_absolute_difference_as_percent_of_the_mean_size": 22.1, "mean_absolute_difference_in_changes_between_members_as_percent_of_their_mean_size": 15.8}, "BEEF-vdW against rev-vdW-DF2": {"on_each_member's_sign": {"agree": 3, "disagree": 0}, "on_each_pair's_order": {"agree": 3, "disagree": 0}, "mean_difference": 0.577, "mean_absolute_difference_as_percent_of_the_mean_size": 32.9, "mean_absolute_difference_in_changes_between_members_as_percent_of_their_mean_size": 20.9}}}, {"quantity": "the change of work function, in eV", "methods_and_checks": ["Plane-wave PAW DFT in VASP 6.6.1, at 0 K with no vibrations. rev-vdW-DF2 relaxed the structures, and r²SCAN+rVV10, optB88-vdW and BEEF-vdW are single points on those. These calculations missed our marks against measured monolayers, as their changes of work function are off by 69 to 87%, mostly too negative, and their energies are unchecked. A second, harder search of 55 random layers found a packing over 0.1 eV lower for 3 of them, by up to 0.3 eV (16%). It moved their changes of work function, which depend strongly on the packing, by about 0.14 eV (12%) on average, and by up to 1.6 eV."], "members": [{"member": "R–COOH → RCOO* + ½ H₂", "rev-vdW-DF2": -1.89, "r²SCAN+rVV10": -1.9, "optB88-vdW": -1.86, "BEEF-vdW": -1.73}, {"member": "R–PO(OH)₂ → RPO₃H* + ½ H₂", "rev-vdW-DF2": -1.71, "r²SCAN+rVV10": -1.68, "optB88-vdW": -1.68, "BEEF-vdW": -1.53}, {"member": "R–SH → RS* + ½ H₂", "rev-vdW-DF2": -2.07, "r²SCAN+rVV10": -2.05, "optB88-vdW": -2.04, "BEEF-vdW": -1.91}], "agreement": {"margin": 0.3, "all methods": {"on_each_member's_sign": {"agree": 3, "disagree": 0}, "on_each_pair's_order": {"agree": 1, "disagree": 0, "too_close_to_tell": 2}}, "r²SCAN+rVV10 against rev-vdW-DF2": {"on_each_member's_sign": {"agree": 3, "disagree": 0}, "on_each_pair's_order": {"agree": 1, "disagree": 0, "too_close_to_tell": 2}, "mean_difference": 0.0133, "mean_absolute_difference_as_percent_of_the_mean_size": 1.1, "mean_absolute_difference_in_changes_between_members_as_percent_of_their_mean_size": null}, "optB88-vdW against rev-vdW-DF2": {"on_each_member's_sign": {"agree": 3, "disagree": 0}, "on_each_pair's_order": {"agree": 1, "disagree": 0, "too_close_to_tell": 2}, "mean_difference": 0.03, "mean_absolute_difference_as_percent_of_the_mean_size": 1.6, "mean_absolute_difference_in_changes_between_members_as_percent_of_their_mean_size": null}, "BEEF-vdW against rev-vdW-DF2": {"on_each_member's_sign": {"agree": 3, "disagree": 0}, "on_each_pair's_order": {"agree": 1, "disagree": 0, "too_close_to_tell": 2}, "mean_difference": 0.167, "mean_absolute_difference_as_percent_of_the_mean_size": 8.8, "mean_absolute_difference_in_changes_between_members_as_percent_of_their_mean_size": null}}}]}